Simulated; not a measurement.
{"series": "Adsorption of pyridine on amorphous HfO₂, beyond DFT", "what_changes": "how the surface is ended", "about": "These values are gathered from the members' own records, and the series may have further members that aren't given here. A pair of members is compared in the methods that have both. The methods disagree on it if two put it in opposite orders, each by more than any stated margin, and it's otherwise too close to tell if one is within that margin. Signs are counted likewise. A percentage is null where the mean size is within the margin. Agreement between methods doesn't show that they're right.", "quantities": [{"quantity": "adsorption energy, in eV", "methods_and_checks": ["Plane-wave PAW DFT, with one adsorbate in a periodic slab's cell. A learned potential proposed the poses, r²SCAN+rVV10 relaxed the best, and the other functionals took its lowest structure, which they relaxed again on metals and left as it was elsewhere, so another form may be lower in them. Each value is for the lowest structure found in which the adsorbate stays whole, counted from the clean slab and the free adsorbate, and is negative for binding. A member that reacted in every start, or in effect in its lowest structure, is missing. Reactions weren't searched for and no barrier was calculated, so a member with no remark on a lower product may be only metastable too. Members can also differ in their cell, as each one's coverage shows, and unlike surfaces in their slab's thickness and in how fully they're ended. The methods beyond DFT are single points on r²SCAN+rVV10's structures. The RPA takes the whole slab and PBEsol's orbitals, and rSE adds renormalised single excitations. A CCSD(T)-corrected value is RPA+rSE's on the slab, or failing that r²SCAN+rVV10's, plus CCSD(T)'s difference from it on a capped cluster."], "members": [{"member": "amorphous HfO₂ with 6.7 F per nm²", "note": "0.8 per nm²; N bonded to the surface's Hf at 2.46 Å, reaching below the outermost atoms; counted from a metastable form of the clean slab; in r²SCAN+rVV10 its class is unchecked against measurements; in RPA+rSE its class is unchecked against measurements", "RPA+rSE": -1.7, "RPA": -1.54, "r²SCAN+rVV10": -1.68, "rev-vdW-DF2": -1.48, "RPBE-D3": -1.5, "HSE06-D3": -1.79, "ωB97M-V": -1.77}, {"member": "amorphous HfO₂ with 6.7 OH per nm²", "note": "0.8 per nm²; N bonded to the surface's Hf at 2.52 Å, reaching below the outermost atoms; in r²SCAN+rVV10 its class is unchecked against measurements; in RPA+rSE its class is unchecked against measurements", "RPA+rSE": -1.4, "RPA": -1.2, "r²SCAN+rVV10": -1.37, "rev-vdW-DF2": -1.19, "RPBE-D3": -1.26, "HSE06-D3": -1.48, "ωB97M-V": -1.47}], "agreement": {"margin": 0.05, "all methods": {"on_each_member's_sign": {"agree": 2, "disagree": 0}, "on_each_pair's_order": {"agree": 1, "disagree": 0}}, "RPA against RPA+rSE": {"on_each_member's_sign": {"agree": 2, "disagree": 0}, "on_each_pair's_order": {"agree": 1, "disagree": 0}, "mean_difference": 0.18, "mean_absolute_difference_as_percent_of_the_mean_size": 11.6, "mean_absolute_difference_in_changes_between_members_as_percent_of_their_mean_size": 13.3}, "r²SCAN+rVV10 against RPA+rSE": {"on_each_member's_sign": {"agree": 2, "disagree": 0}, "on_each_pair's_order": {"agree": 1, "disagree": 0}, "mean_difference": 0.025, "mean_absolute_difference_as_percent_of_the_mean_size": 1.6, "mean_absolute_difference_in_changes_between_members_as_percent_of_their_mean_size": 3.3}, "rev-vdW-DF2 against RPA+rSE": {"on_each_member's_sign": {"agree": 2, "disagree": 0}, "on_each_pair's_order": {"agree": 1, "disagree": 0}, "mean_difference": 0.215, "mean_absolute_difference_as_percent_of_the_mean_size": 13.9, "mean_absolute_difference_in_changes_between_members_as_percent_of_their_mean_size": 3.3}, "RPBE-D3 against RPA+rSE": {"on_each_member's_sign": {"agree": 2, "disagree": 0}, "on_each_pair's_order": {"agree": 1, "disagree": 0}, "mean_difference": 0.17, "mean_absolute_difference_as_percent_of_the_mean_size": 11.0, "mean_absolute_difference_in_changes_between_members_as_percent_of_their_mean_size": 20.0}, "HSE06-D3 against RPA+rSE": {"on_each_member's_sign": {"agree": 2, "disagree": 0}, "on_each_pair's_order": {"agree": 1, "disagree": 0}, "mean_difference": -0.085, "mean_absolute_difference_as_percent_of_the_mean_size": 5.5, "mean_absolute_difference_in_changes_between_members_as_percent_of_their_mean_size": 3.3}, "ωB97M-V against RPA+rSE": {"on_each_member's_sign": {"agree": 2, "disagree": 0}, "on_each_pair's_order": {"agree": 1, "disagree": 0}, "mean_difference": -0.07, "mean_absolute_difference_as_percent_of_the_mean_size": 4.5, "mean_absolute_difference_in_changes_between_members_as_percent_of_their_mean_size": 0.0}}}]}